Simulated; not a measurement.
{"formula": "Ba3YB24", "space_group": "P4/mmm", "property": "orbital make-up of the electronic states", "method": {"name": "r²SCAN, with Löwdin's projections of the states", "program": "our DFT code", "known_error": "In our tests on 61 crystals, our DFT code and VASP agreed within 0.05 eV on a centre and 1 point on a share nine times in ten, but another choice of orbitals often changes a share by 10 to 60% of itself, and typically moves a centre by 0.1 eV, or by 0.3 for an early metal's d and 0.7 for a metal's p."}, "notes": ["Our DFT code projects the states on free atoms' orbitals, made orthogonal by Löwdin's method, and our own script averages over energy, so counts and shares are approximate.", "A shell's centre is the mean energy of the middle 80% of its filled states, over all its element's atoms, and its marks are the means around their 10% and 90% points. Its count includes its share of the bonds, so a formally empty shell has one too.", "Energies are from the Fermi level, and states are counted down to −17 eV. A shell may have gaps between its marks, so its centre is a mean and needn't be a level. Weight in a distant band can pull a mark far out, and the centre too.", "Densities of states are of both spins, and are converged to about 5%, except beside narrow peaks and in dips. Those at the Fermi level are averaged over about 0.1 eV, so beside a steep edge they take in its tail.", "The rest of the states lies in shells that aren't named, such as most elements' outer s, or in no orbital, as between the atoms. Most metals' empty p shells aren't projected on, so their neighbours' counts and shares take in part of that weight.", "The empty d shell of Ba is projected on for the shares, and not for the counts.", "The d shells of Ba and Y are wide enough to take in part of the neighbours' states, so their weight in the filled states and at the Fermi level can be too high.", "These states are calculated without spin–orbit coupling, which would split Ba 5p."], "structure": {"cell": {"a": 4.217, "c": 16.887}, "sites": [["Ba", "1a", 0, 0, 0], ["Ba", "2g", 0, 0, 0.2514], ["Y", "1b", 0, 0, 0.5], ["B", "2h", 0.5, 0.5, 0.0521], ["B", "2h", 0.5, 0.5, 0.2008], ["B", "2h", 0.5, 0.5, 0.3045], ["B", "2h", 0.5, 0.5, 0.4517], ["B", "8t", 0.2023, 0.5, 0.3795], ["B", "8t", 0.2044, 0.5, 0.1264]], "relaxed_in": "r²SCAN", "starting_structure": "a guess, made by putting other elements into another crystal's structure, and relaxing or resizing it with learned potentials"}, "values": {"filled_shells": {"Ba 5p": {"electrons_per_atom": 5.9, "centre_eV": -12.82, "lower_mark_eV": -13.5, "upper_mark_eV": -8.9}, "Y 4d": {"electrons_per_atom": 1.5, "centre_eV": -4.24, "lower_mark_eV": -9.7, "upper_mark_eV": -0.4}, "B 2p": {"electrons_per_atom": 2.5, "centre_eV": -5.0, "lower_mark_eV": -11.8, "upper_mark_eV": -2.0}}, "states_at_the_fermi_level_per_eV_per_atom": 0.048, "mean_states_per_eV_per_atom_in_ranges_from_the_fermi_level": {"−1.5 to 0 eV": 0.066, "−0.3 to 0 eV": 0.044, "0 to 0.3 eV": 0.05, "0 to 1.5 eV": 0.084}, "shares_at_the_fermi_level_percent": {"B 2p": 49, "Y 4d": 27, "Ba 5d": 22, "the rest": 3}, "states_at_the_fermi_level_per_eV_per_atom_of_its_element": {"Ba 5d": 0.097, "Y 4d": 0.35, "B 2p": 0.027}}, "ground_state": {"method": "r²SCAN", "program": "our DFT code", "energy_above_hull_meV_per_atom": 0, "magnetic_order": "none"}, "notes_on_the_results": {"notes": ["Within 1.5 eV of the Fermi level the density of states, per eV and atom and averaged over about 0.1 eV, is highest (0.14) at the lower end of that range. Within 1.5 eV of the Fermi level it is lowest (0.031) at −0.50 eV."]}, "run_times": {"this_property": ["Our DFT code, r²SCAN single point with density of states, 2 runs (28 atoms, 243 k-points, 1,024-point k-mesh for the density of states): 26 to 28 s each on 16 vCPUs (AMD EPYC).", "Of these, the runs added for the analysis of the shells (methods run: r²SCAN) used 7.5 vCPU-minutes.", "Of these, the runs added for the analysis of the Fermi level (methods run: r²SCAN) used 6.9 vCPU-minutes.", "A calculation may also rest on runs that weren't added for it."]}}